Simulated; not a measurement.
{"formula": "Cs10O3I4", "space_group": "I4/mmm", "property": "orbital make-up of the electronic states", "method": {"name": "r²SCAN+rVV10, with Löwdin's projections of the states", "program": "our DFT code", "known_error": "In our tests on 61 crystals, our DFT code and VASP agreed within 0.05 eV on a centre and 1 point on a share nine times in ten, but another choice of orbitals often changes a share by 10 to 60% of itself, and typically moves a centre by 0.1 eV, or by 0.3 for an early metal's d and 0.7 for a metal's p."}, "notes": ["Our DFT code projects the states on free atoms' orbitals, made orthogonal by Löwdin's method, and our own script averages over energy, so counts and shares are approximate.", "A shell's centre is the mean energy of the middle 80% of its filled states, over all its element's atoms, and its marks are the means around their 10% and 90% points. Its count includes its share of the bonds, so a formally empty shell has one too.", "What a shell has below the lowest energy that is counted, as in the 2s bands of N, O and F, is left out, so its count can be short.", "Energies are from the valence-band top, and states are counted down to −12 eV, or −17 for Cs 5p. A shell may have gaps between its marks, so its centre is a mean and needn't be a level. Weight in a distant band can pull a mark far out, and the centre too.", "The shares of the highest filled and the lowest empty state are means over any states that are degenerate with them. Those within 0.3 eV can differ, since a flatter band nearby can outweigh that state.", "The empty d shell of Cs isn't projected on, so the other atoms' shares take in part of that weight.", "These states are calculated without spin–orbit coupling, which would split Cs 5p and I 5p."], "caution": "Some of these results are doubtful; see the notes after them.", "structure": {"cell": {"a": 5.799, "c": 41.909}, "sites": [["Cs", "4c", 0, 0.5, 0], ["Cs", "4e", 0, 0, 0.069], ["Cs", "4e", 0, 0, 0.2054], ["Cs", "8g", 0, 0.5, 0.1361], ["O", "2a", 0, 0, 0], ["O", "4e", 0, 0, 0.1403], ["I", "4e", 0, 0, 0.3006], ["I", "4e", 0, 0, 0.4329]], "relaxed_in": "r²SCAN+rVV10", "starting_structure": "a guess, made by putting other elements into a known structure and scaling its cell"}, "values": {"filled_shells": {"Cs 5p": {"electrons_per_atom": 6.0, "centre_eV": -9.53, "lower_mark_eV": -10.2, "upper_mark_eV": -8.9}, "O 2p": {"electrons_per_atom": 5.5, "centre_eV": -0.62, "lower_mark_eV": -1.2, "upper_mark_eV": -0.1}, "I 5p": {"electrons_per_atom": 5.7, "centre_eV": -3.85, "lower_mark_eV": -4.3, "upper_mark_eV": -3.5}}, "shares_within_0.3_eV_of_the_valence_band_top_percent": {"O 2p": 90, "the rest": 10}, "shares_within_0.3_eV_of_the_conduction_band_bottom_percent": {"I 5p": 1, "the rest": 99}, "shares_of_the_highest_filled_state_percent": {"O 2p": 92, "the rest": 8}, "shares_of_the_lowest_empty_state_percent": {"the rest": 100}}, "ground_state": {"method": "r²SCAN+rVV10", "program": "our DFT code", "energy_above_hull_meV_per_atom": 56, "magnetic_order": "none"}, "notes_on_the_results": {"notes": ["The highest energy at which Cs 5p holds most of the states is −8.60 eV, and the next band begins 4.15 eV above that.", "The rest of the states lies in shells that aren't named, such as most elements' outer s, or in no orbital, as between the atoms. At the conduction-band bottom it is so large that the named shells are a poor description. Most metals' empty p shells aren't projected on, so their neighbours' counts and shares take in part of that weight.", "The remaining notes are on the crystal's structure and ground state.", "At its size, the gap in r²SCAN+rVV10 is typically 20 to 40% too narrow, by our tests, and can be under half the real one."]}, "run_times": {"this_property": ["Our DFT code, r²SCAN+rVV10 single point with density of states (17 atoms, 5×5×5 k-mesh, 10×10×10 k-mesh for the density of states): 2.4 min on 16 vCPUs (Intel Xeon)."]}}